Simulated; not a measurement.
{"material": "Imm2 SrSi₆N₈(100) on P4₁2₁2 TeO₂(101)", "family": "junctions of semiconductors and insulators", "design": {"substrate": "TeO2", "film": "SrSi6N8", "fit": 1}, "method": "One abrupt interface between two stoichiometric slabs in vacuum, at 0 K, with the film strained to the substrate. Indices are on the axes of each space group's standard setting. Each crystal was relaxed beforehand in r²SCAN+rVV10 in VASP. The learned potential PET-MAD ranked its faces and endings, and with D3 chose the arrangement, and but for magnetic metals and some other magnets set the film's thinning and inner displacements and each slab's far face, which DFT holds as they are. r²SCAN+rVV10 in our DFT code (PAW, 480 eV, dipole correction) relaxed up to 6 Å on each side of the interface, and the same atoms of each slab alone, for up to three pairs of endings. The values are those of the pair with the highest work of separation less the cost of its two cuts, which is the potential's less what the bare slabs gain in DFT. Band edges are those of the unstrained bulk crystals in HSE06, plus any spin–orbit shift from r²SCAN in VASP, lined up by the atoms' potentials in each slab's middle, and followed to the interface along any field there.", "check_against_measurements": {"summary": "The valence offsets were compared with published measurements on 103 pairs, whatever face was measured, and the conduction offsets on 40, many of them derived from measured gaps. They were 0.91 and 0.93 eV off (root mean square). Half of the valence offsets were within 0.38 eV, but 19 missed by over 1 eV, and the worst by 3.9 eV. Sorted afterwards, those with a face that is said to be made neutral by a partly filled plane, or with a warning of a field, did no better than predicting no change, and those with a gap of over 6 eV were about 1.2 eV off. The work and the dipole are unchecked. About a fifth of the library was added after this comparison: most of its magnets, ordered alloys and semimetals, every crystal of over 24 atoms, and those with Pr, Nd or a noble gas.", "properties": {"valence offset": {"bar": "missed, with a mean error in a change of 0.92 eV, against a bar of 0.35 and 1.76 for predicting no change", "least_change_taken_as_resolved": "0.95 eV"}, "conduction offset": {"bar": "missed, with a mean error in a change of 0.70 eV, against a bar of 0.35 and 1.42 for predicting no change", "least_change_taken_as_resolved": "0.95 eV"}}}, "known_limit": "Our DFT code often warns that a k-mesh, which is shifted off Γ, lacks the crystal's symmetry. For 107 bulk crystals with that warning, the HSE06 gaps were within 0.1 eV of VASP's. Its effect on the slabs is untested.", "warnings": ["Nothing tests how far the two crystals would react in time, or whether this interface could be grown. Other faces, endings or oxygen contents can give very different values."], "caution": "Some of these results are doubtful; see the notes after them.", "substrate": {"formula": "TeO2", "space_group": "P4_12_12", "lattice_lengths_A": [4.776, 4.776, 7.6], "face": "(101)", "cells_in_the_ending": 1, "outer_planes_before_relaxing": "TeO₂, TeO at 0.9 Å, O at 1.2 Å, TeO at 1.7 Å", "on_the_relaxed_bare_face": "each element's outermost atom lies at a depth of 0.0 Å for O and 0.1 Å for Te", "hse06_gap_eV": 4.13, "r2scan_rvv10_gap_without_spin_orbit_coupling_eV": 3.46, "spin_orbit_coupling_included": true, "bare_ionisation_energy_eV": 7.07, "bare_electron_affinity_eV": 2.94}, "film": {"formula": "SrSi6N8", "space_group": "Imm2", "lattice_lengths_A": [7.863, 9.268, 4.807], "face": "(100)", "cells_in_the_ending": 1, "outer_planes_before_relaxing": "N, Si₂N₂ at 0.8 Å, SrSi₂N₂ at 2.3 Å (the cut goes through a plane of Si₂N₃, and leaves it partly filled, with N)", "on_the_relaxed_bare_face": "each element's outermost atom lies at a depth of 0.0 Å for N, 0.9 Å for Si and 2.3 Å for Sr", "note": "The lattice lengths are the unstrained crystal's, and the bare levels the strained film's.", "hse06_gap_eV": 4.44, "r2scan_rvv10_gap_without_spin_orbit_coupling_eV": 3.67, "spin_orbit_coupling_included": true, "bare_ionisation_energy_eV": 7.05, "bare_electron_affinity_eV": 2.61}, "fit": "1 cell of SrSi₆N₈(100) on 1 of TeO₂(101), with [001] along [010], in 42.9 Å² and 135 atoms; the film is strained by −0.6% and −3.1% in the plane and +1.5% along its normal", "values": {"valence_offset_eV": 1.31, "conduction_offset_eV": 1.62, "work_of_separation_J_per_m2": 1.85, "shortest_distance_across_A": 1.66, "interface_dipole_eV": 1.29, "alignment": "staggered (type II), with the lower conduction edge in TeO₂ and the higher valence edge in SrSi₆N₈"}, "standard_errors": {}, "definitions": {"valence_offset_eV": "The film's valence edge less the substrate's.", "conduction_offset_eV": "The film's conduction edge less the substrate's.", "work_of_separation_J_per_m2": "The energy to part the interface into two relaxed slabs, with the film still strained.", "shortest_distance_across_A": "The shortest distance between an atom of the substrate and one of the film.", "interface_dipole_eV": "How far joining raises the film's levels against the substrate's, from where a common vacuum level puts them."}, "search": ["the learned potential PET-MAD, with D3's dispersion, relaxed 32 placings, and has a work of separation of 1.95 J/m² for this one", "TeO₂ ends, before relaxing and in one cell of its face, in TeO₂, TeO at 0.9 Å, O at 1.2 Å, TeO at 1.7 Å", "SrSi₆N₈ ends, before relaxing and in one cell of its face, in N, Si₂N₂ at 0.8 Å, SrSi₂N₂ at 2.3 Å (the cut goes through a plane of Si₂N₃, and leaves it partly filled, with N)"], "other_endings": [], "bonding": "shortest distance across 1.66 Å (Si–O, the film's atom first); contacts within 1.17 times their covalent radii and 0.7 Å of both atoms' shortest: Si–O 4.7 per nm² at 1.66–1.71 Å, N–Te 4.7 per nm² at 2.11–2.39 Å", "structure": {"cell_A": [[4.776, 0.0, 0.0], [0.0, 8.976, 0.0], [0.0, 0.0, 53.76]], "symbols": "Te O O O Te O O Te O O O Te Te O O O Te O O Te O O O Te Te O O O Te O O Te O O O Te Te O O O Te O O Te O O O Te Te O O O Te O O Te O O O Te N Si Si N N Sr Si Si N N N N Si Si N N Si Si N N Sr Si Si N N N N Si Si N N Si Si N N Sr Si Si N N N N Si Si N N Si Si N N Sr Si Si N N N N Si Si N N Si Si N N Sr Si Si N N N N Si Si N", "substrate_atoms": 60, "positions_from_the_learned_potential_A": [[4.73, 7.47, 6.81], [0.72, 5.41, 6.95], [3.87, 0.23, 6.71], [4.03, 2.97, 7.21], [2.68, 1.7, 7.54], [3.37, 6.71, 7.89], [1.03, 8.15, 8.3], [0.17, 4.39, 8.43], [1.56, 3.12, 8.69], [1.62, 5.57, 9.58], [3.11, 1.05, 9.27], [2.27, 7.32, 9.57], [4.69, 1.4, 10.72], [0.66, 7.74, 10.88], [4.13, 3.18, 10.93], [3.63, 5.8, 11.44], [2.5, 4.29, 11.74], [3.54, 0.51, 11.94], [1.16, 1.86, 12.36], [0.11, 7.05, 12.57], [1.23, 5.57, 12.85], [1.73, 8.14, 13.38], [3.04, 3.69, 13.44], [2.28, 0.96, 13.58], [4.67, 3.95, 14.77], [0.66, 1.22, 14.91], [4.12, 5.74, 14.97], [3.62, 8.32, 15.5], [2.5, 6.83, 15.78], [3.54, 3.05, 15.99], [1.16, 4.4, 16.41], [0.11, 0.62, 16.61], [1.23, 8.11, 16.9], [1.73, 1.71, 17.42], [3.04, 6.23, 17.49], [2.28, 3.5, 17.62], [4.67, 6.49, 18.82], [0.66, 3.76, 18.95], [4.12, 8.29, 19.02], [3.62, 1.88, 19.54], [2.5, 0.4, 19.83], [3.54, 5.59, 20.03], [1.16, 6.94, 20.45], [0.08, 3.2, 20.66], [1.23, 1.73, 21.0], [1.74, 4.28, 21.5], [3.02, 8.67, 21.5], [2.32, 6.07, 21.67], [0.09, 0.18, 22.71], [1.14, 6.33, 23.48], [3.87, 1.89, 22.73], [4.14, 4.14, 23.79], [2.65, 2.85, 23.9], [4.04, 8.44, 24.22], [1.46, 1.04, 23.87], [4.57, 5.85, 24.76], [0.88, 4.69, 25.92], [0.85, 0.83, 26.64], [3.17, 1.92, 25.53], [2.4, 0.09, 25.66], [0.68, 6.9, 47.05], [0.15, 8.21, 46.22], [0.15, 5.59, 46.23], [3.51, 0.06, 46.18], [3.51, 4.77, 46.17], [0.23, 2.41, 44.65], [2.74, 5.64, 44.93], [2.74, 8.16, 44.93], [1.07, 5.16, 44.83], [1.07, 8.64, 44.83], [3.41, 5.17, 43.36], [3.41, 8.63, 43.36], [0.34, 5.45, 43.22], [0.34, 8.35, 43.22], [3.02, 2.41, 43.17], [0.73, 6.9, 42.53], [2.71, 3.88, 42.44], [2.71, 0.94, 42.44], [1.01, 4.16, 42.29], [1.01, 0.66, 42.28], [2.77, 6.9, 40.84], [0.28, 1.25, 40.84], [0.28, 3.57, 40.84], [3.39, 0.72, 40.84], [3.4, 4.1, 40.84], [1.01, 0.66, 39.39], [1.01, 4.16, 39.39], [2.71, 0.96, 39.23], [2.71, 3.86, 39.23], [0.69, 6.9, 39.18], [3.08, 2.41, 38.51], [0.33, 8.35, 38.45], [0.32, 5.45, 38.46], [3.4, 8.65, 38.3], [3.4, 5.15, 38.3], [0.38, 2.42, 36.85], [2.67, 5.74, 36.85], [2.67, 8.06, 36.85], [1.01, 5.21, 36.85], [1.01, 8.59, 36.85], [3.4, 5.14, 35.4], [3.4, 8.65, 35.4], [0.32, 5.45, 35.24], [0.33, 8.35, 35.24], [3.08, 2.41, 35.19], [0.69, 6.9, 34.52], [2.71, 3.86, 34.46], [2.71, 0.96, 34.47], [1.01, 4.16, 34.31], [1.01, 0.66, 34.31], [2.77, 6.9, 32.86], [0.28, 1.25, 32.86], [0.28, 3.57, 32.86], [3.39, 0.72, 32.86], [3.4, 4.1, 32.86], [1.0, 0.65, 31.43], [1.03, 4.13, 31.4], [2.7, 0.94, 31.25], [2.73, 3.86, 31.24], [0.71, 6.87, 31.22], [3.06, 2.39, 30.5], [0.29, 8.32, 30.54], [0.37, 5.43, 30.47], [3.36, 8.59, 30.37], [3.44, 5.15, 30.34], [0.35, 2.46, 28.9], [2.78, 5.67, 28.8], [2.61, 8.05, 28.89], [1.12, 5.14, 28.87], [0.95, 8.57, 28.96], [3.55, 4.96, 27.51], [3.33, 8.94, 27.57], [0.36, 5.46, 27.34], [0.18, 8.5, 27.42], [0.59, 7.05, 26.67]], "relaxed_positions_A": [[4.73, 7.47, 6.81], [0.72, 5.41, 6.95], [3.87, 0.23, 6.71], [4.03, 2.97, 7.21], [2.68, 1.7, 7.54], [3.37, 6.71, 7.89], [1.03, 8.15, 8.3], [0.17, 4.39, 8.43], [1.56, 3.12, 8.69], [1.62, 5.57, 9.58], [3.11, 1.05, 9.27], [2.27, 7.32, 9.57], [4.69, 1.4, 10.72], [0.66, 7.74, 10.88], [4.13, 3.18, 10.93], [3.63, 5.8, 11.44], [2.5, 4.29, 11.74], [3.54, 0.51, 11.94], [1.16, 1.86, 12.36], [0.11, 7.05, 12.57], [1.23, 5.57, 12.85], [1.73, 8.14, 13.38], [3.04, 3.69, 13.44], [2.28, 0.96, 13.58], [4.67, 3.95, 14.77], [0.66, 1.22, 14.91], [4.12, 5.74, 14.97], [3.62, 8.32, 15.5], [2.5, 6.83, 15.78], [3.54, 3.05, 15.99], [1.16, 4.4, 16.41], [0.11, 0.62, 16.61], [1.23, 8.11, 16.9], [1.73, 1.71, 17.42], [3.04, 6.23, 17.49], [2.28, 3.5, 17.62], [4.67, 6.49, 18.82], [0.66, 3.76, 18.95], [4.12, 8.29, 19.02], [3.62, 1.88, 19.54], [2.5, 0.4, 19.83], [3.54, 5.59, 20.03], [1.16, 6.94, 20.45], [0.09, 3.2, 20.66], [1.23, 1.73, 20.98], [1.73, 4.3, 21.49], [3.0, 8.68, 21.49], [2.31, 6.07, 21.67], [0.1, 0.19, 22.73], [1.1, 6.33, 23.44], [3.89, 1.88, 22.72], [4.11, 4.14, 23.79], [2.65, 2.83, 23.88], [4.07, 8.45, 24.23], [1.47, 1.04, 23.85], [4.57, 5.86, 24.75], [0.89, 4.71, 25.89], [0.87, 0.84, 26.64], [3.18, 1.93, 25.5], [2.42, 0.1, 25.67], [0.68, 6.91, 47.06], [0.15, 8.21, 46.23], [0.15, 5.6, 46.23], [3.51, 0.07, 46.18], [3.51, 4.77, 46.18], [0.23, 2.42, 44.66], [2.74, 5.65, 44.93], [2.74, 8.17, 44.93], [1.07, 5.16, 44.83], [1.07, 8.65, 44.83], [3.41, 5.17, 43.37], [3.41, 8.64, 43.37], [0.34, 5.45, 43.22], [0.34, 8.36, 43.22], [3.02, 2.42, 43.17], [0.73, 6.91, 42.53], [2.71, 3.89, 42.45], [2.71, 0.95, 42.45], [1.01, 4.16, 42.29], [1.01, 0.67, 42.29], [2.77, 6.91, 40.84], [0.28, 1.25, 40.84], [0.28, 3.58, 40.84], [3.4, 0.73, 40.84], [3.4, 4.11, 40.84], [1.01, 0.66, 39.39], [1.01, 4.17, 39.39], [2.71, 0.97, 39.23], [2.71, 3.87, 39.23], [0.69, 6.91, 39.18], [3.08, 2.42, 38.51], [0.33, 8.36, 38.46], [0.33, 5.46, 38.46], [3.4, 8.66, 38.3], [3.4, 5.15, 38.3], [0.38, 2.42, 36.85], [2.67, 5.74, 36.85], [2.67, 8.07, 36.85], [1.01, 5.22, 36.85], [1.01, 8.6, 36.85], [3.4, 5.15, 35.4], [3.4, 8.66, 35.4], [0.33, 5.46, 35.24], [0.33, 8.36, 35.25], [3.08, 2.42, 35.19], [0.69, 6.91, 34.53], [2.71, 3.87, 34.47], [2.71, 0.97, 34.47], [1.01, 4.17, 34.31], [1.01, 0.67, 34.31], [2.77, 6.91, 32.86], [0.28, 1.25, 32.86], [0.28, 3.58, 32.86], [3.4, 0.73, 32.86], [3.4, 4.11, 32.86], [1.0, 0.65, 31.43], [1.03, 4.14, 31.41], [2.7, 0.94, 31.26], [2.73, 3.87, 31.24], [0.71, 6.87, 31.23], [3.05, 2.4, 30.5], [0.29, 8.32, 30.54], [0.38, 5.44, 30.47], [3.36, 8.6, 30.37], [3.45, 5.14, 30.32], [0.3, 2.48, 28.93], [2.79, 5.67, 28.78], [2.62, 8.04, 28.89], [1.12, 5.16, 28.86], [0.96, 8.57, 28.96], [3.56, 4.97, 27.48], [3.33, 8.97, 27.56], [0.36, 5.48, 27.33], [0.19, 8.51, 27.42], [0.59, 7.06, 26.66]], "largest_force_eV_per_A": 0.052}, "notes_on_the_results": {"warnings": ["SrSi₆N₈'s bare levels, and so the dipole, are those of its partly filled plane, and may be far from a real surface's. So may the line-up, where the crystals hardly bond.", "The joined cell has rearranged, moving an atom of O in TeO₂ by 3.3 Å, and another search could end elsewhere.", "The crystals have begun to react or mix, and the values include that. These atoms have lost at least half of their shortest bonds to their own crystal, and are bonded to the other: 2 O of TeO₂ (from Te to Si)."]}, "run_times": ["structure search with the learned potential PET-MAD and D3 (135 atoms): 410 s on 16 vCPUs (AMD EPYC).", "r²SCAN+rVV10 potentials and edges of a bulk crystal in our DFT code, 2 runs (12 to 15 atoms): 5 to 15 s each on 16 vCPUs (AMD EPYC, Intel Xeon).", "HSE06 band edges of a bulk crystal in our DFT code, 2 runs (12 to 15 atoms): 10 to 12 s each on 16 vCPUs (AMD EPYC).", "r²SCAN+rVV10 relaxation of a slab in our DFT code, 3 runs (60 to 135 atoms): 83 to 432 s each on 16 vCPUs (AMD EPYC, Intel Xeon).", "r²SCAN+rVV10 single point of a slab in our DFT code, 3 runs (60 to 135 atoms): 67 to 155 s each on 16 vCPUs (AMD EPYC, Intel Xeon)."]}